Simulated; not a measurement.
{"property": "how strain changes a point defect's energies", "host": "wurtzite AlN", "formula": "AlN", "defect": "Zn on a site of Al paired with Zr on a site of Al", "symbol": "Zn_Al–Zr_Al", "method": "Plane-wave PAW DFT, in a supercell of 300 sites with one k-point at Γ, Gaussian smearing of 0.01 eV and no symmetry, at 0 K and without vibrations, dispersion or spin–orbit coupling. Each charge starts from its own lowest site, structure and spin, which a search of many sites, rebonded shapes and random moves had found in r²SCAN and HSE06, without strain and with an older build. HSE06 relaxed the atoms to 0.005 eV/Å without strain, and to 0.01 at each strain of the series. DD-r²SCAN and r²SCAN each moved the atoms again, without strain. Each method has its own lattice and elastic constants, and its cutoff's middle is 510 eV in HSE06, 570 eV in DD-r²SCAN and 570 eV in r²SCAN. DD-r²SCAN is a dielectric-dependent global hybrid on r²SCAN, whose 23.6% of exact exchange is the inverse of r²SCAN's optical permittivity. G₀W₀ gives only the slope of the host's gap, on r²SCAN's orbitals and lattice and among 6×6×2 k-points, and warned that its gap or screening isn't converged. Each relaxed cell was searched for lower electronic states, with an open shell's net spin held. A strained one starts from the unstrained structure and magnetic order, so another form may come lower under strain. Dipoles come from the stress less the perfect supercell's, averaged over the defect's own symmetry. Charged formation energies have Kumagai and Oba's correction, with r²SCAN's static permittivity and its slope in the strain. Their dipoles take the band edge's own slope, in place of the program's estimated offset.", "known_error": "Against measurements, and as a share of their mean size, HSE06 missed the volumes of 12 dopants in Si, Ge, GaAs and diamond by 20% on average, the pressure shifts of 16 levels in Si, Ge, GaAs and InP by 19%, and the traceless dipoles of 6 defects in Si and diamond by 26%, with every clear sign right. Most of those levels' shifts are largely the band's own. No other host was checked, and so no oxide or nitride.", "definitions": "Strain and stress are positive in tension. The conventional cell's a lies along x and its b in the plane of x and y, and tensors are listed as xx, yy, zz, yz, xz and xy. The elastic dipole is minus the formation energy's slope in the strain, with the atoms' chemical potentials fixed. The relaxation volume is that energy's slope in the pressure, where 1 Å³ is 6.24 meV/GPa. It's the crystal's change of volume at a fixed number of sites. An atom's listed neighbours are only its nearest, and may leave out bonds that are over about a tenth longer. A charged defect's values depend on where its electrons go, and have the Fermi level tied to the valence band's top unless they name the conduction band. Where a strain splits either edge, dipoles and slopes take its mean, while the series takes the highest valence state and the lowest conduction one. Under biaxial strain the crystal is a film on the named plane with a free face, and under uniaxial stress a bar along the named direction with free sides, both by linear elasticity. Slopes are for the printed orientation under each equivalent plane or direction. The series takes at each sign the one that lowers the energy most, as if the defect could turn. Each charge is oriented and turned by itself, so the difference of two charges' printed slopes needn't be a level's. The values hold only for the printed form and its copies under the host's symmetry. Any form on an unlike site or along an unlike bond (basal instead of along c, or the reverse) wasn't strained, though it can lie close in energy and have slopes of the other sign.", "notes": [], "host_crystal": {"space_group": "P6_3mc", "a_b_c_Å": {"HSE06": [3.105, 3.105, 4.968], "DD-r²SCAN": [3.094, 3.094, 4.951], "r²SCAN": [3.107, 3.107, 4.979]}, "volume_per_atom_Å3": {"HSE06": 10.37, "DD-r²SCAN": 10.26, "r²SCAN": 10.41}, "bulk_modulus_GPa": {"HSE06": 212, "DD-r²SCAN": 220, "r²SCAN": 210}, "elastic_constants_in_HSE06_GPa": {"C11": 406, "C12": 140, "C13": 110, "C33": 381, "C44": 123, "C66": 133}, "band_gap_eV": {"HSE06": 5.62, "DD-r²SCAN": 6.79, "r²SCAN": 4.91}, "gap_under_pressure_meV_per_GPa": {"HSE06": 43.7, "DD-r²SCAN": 43.8, "r²SCAN": 42.1, "G₀W₀": 47.5}, "dipole_to_add_per_unit_charge_for_the_conduction_band_in_HSE06_eV": [12.2, 12.2, 4.4, 0.0, 0.0, 0.0]}, "states": [{"charge": 1, "net_spin_μB": 1, "structure_in_HSE06": {"point_group_within_0.04_Å": "m", "in_words": "One Zr has 4 N at 2.03 to 2.04 Å, and lies on a site of Al, which in the perfect crystal has 4 neighbours at a mean 1.89 Å. One Zn has 3 N at 1.96 to 2.00 Å and 1 N at 2.18 Å, and lies on a site of Al, which in the perfect crystal has 4 neighbours at a mean 1.89 Å. The largest moments, in μB, are 0.52 on N.", "nearest_atoms_Å": ["Zn 0.80 0.46 1.23", "Zr -0.80 -0.46 -1.23", "N 2.41 -0.52 0.71", "N 0.76 2.35 0.71", "N -0.89 -0.52 0.81", "N -0.80 -2.41 -1.80", "N 0.90 0.52 -1.79", "N -2.49 0.52 -1.80", "N 0.76 0.44 3.41"]}, "Bader_charges_and_volumes_in_HSE06": "Zr +2.34 e and 11.2 Å³; Zn +1.11 e and 10.2 Å³; the perfect host's Al +2.48 e and 3.7 Å³; the perfect host's N -2.48 e and 17.0 Å³", "elastic_dipole_eV": {"HSE06": [16.8, 16.9, 15.2, -0.3, -0.5, 0.0], "DD-r²SCAN": [17.7, 17.7, 16.1, -0.4, -0.6, 0.0], "r²SCAN": [16.3, 16.4, 14.2, -0.2, -0.4, -0.1]}, "relaxation_volume_Å3": {"HSE06": 12.3, "DD-r²SCAN": 12.4, "r²SCAN": 11.9}, "relaxation_volume_with_the_Fermi_level_at_the_conduction_band_Å3": {"HSE06": 19.3, "DD-r²SCAN": 19.5, "r²SCAN": 18.6}, "slopes_of_the_formation_energy": {"meV_per_%_of_biaxial_strain": {"(0 0 1)": {"HSE06": -249, "DD-r²SCAN": -263, "r²SCAN": -249}}, "meV_per_%_of_strain_under_uniaxial_stress": {"[1 0 0], [1 1 0]": {"HSE06": -88, "DD-r²SCAN": -93, "r²SCAN": -88}, "[0 1 0]": {"HSE06": -89, "DD-r²SCAN": -94, "r²SCAN": -90}}}}, {"charge": 0, "net_spin_μB": 0, "structure_in_HSE06": {"point_group_within_0.1_Å": "m", "in_words": "One Zr has 4 N at 2.00 to 2.04 Å, and lies on a site of Al, which in the perfect crystal has 4 neighbours at a mean 1.89 Å. One Zn has 4 N at 2.00 to 2.06 Å, and lies on a site of Al, which in the perfect crystal has 4 neighbours at a mean 1.89 Å.", "nearest_atoms_Å": ["Zn 0.79 0.46 1.29", "Zr -0.79 -0.46 -1.29", "N 2.40 -0.53 0.61", "N -0.92 -0.53 0.70", "N 0.74 0.43 3.30", "N 0.75 2.34 0.61", "N -0.80 -2.41 -1.88", "N 0.91 0.52 -1.89", "N -2.49 0.51 -1.88"]}, "Bader_charges_and_volumes_in_HSE06": "Zr +2.34 e and 11.2 Å³; Zn +1.10 e and 10.1 Å³", "elastic_dipole_eV": {"HSE06": [18.2, 18.0, 12.0, -0.6, -1.1, 0.2], "DD-r²SCAN": [18.9, 18.8, 12.5, -0.7, -1.2, 0.2], "r²SCAN": [17.8, 17.6, 12.1, -0.7, -1.2, 0.2]}, "relaxation_volume_Å3": {"HSE06": 12.0, "DD-r²SCAN": 12.0, "r²SCAN": 11.9}, "slopes_of_the_formation_energy": {"meV_per_%_of_biaxial_strain": {"(0 0 1)": {"HSE06": -292, "DD-r²SCAN": -306, "r²SCAN": -288}}, "meV_per_%_of_strain_under_uniaxial_stress": {"[1 0 0], [1 1 0]": {"HSE06": -105, "DD-r²SCAN": -110, "r²SCAN": -104}, "[0 1 0]": {"HSE06": -101, "DD-r²SCAN": -107, "r²SCAN": -100}}}}, {"charge": -1, "net_spin_μB": 1, "structure_in_HSE06": {"point_group_within_0.04_Å": "m", "in_words": "One Zr has 4 N at 1.99 to 2.26 Å, 1 N at 2.69 Å and 1 Zn at 2.87 Å, and lies 0.31 Å from a site of Al, which in the perfect crystal has 4 neighbours at a mean 1.89 Å. One Zn has 4 N at 1.99 to 2.06 Å and 1 Zr at 2.87 Å, and lies on a site of Al, which in the perfect crystal has 4 neighbours at a mean 1.89 Å. The largest moments, in μB, are 0.60 on Zr.", "nearest_atoms_Å": ["Zn 0.78 0.45 -1.12", "Zr -0.78 -0.45 1.12", "N 0.94 0.54 0.92", "N 2.38 -0.56 -1.71", "N 0.71 2.34 -1.71", "N -0.96 -0.56 -1.56", "N -2.63 0.52 0.76", "N -0.86 -2.54 0.76", "N -0.84 -0.49 3.38"]}, "Bader_charges_and_volumes_in_HSE06": "Zr +1.97 e and 12.8 Å³; Zn +1.08 e and 9.9 Å³", "elastic_dipole_eV": {"HSE06": [25.5, 24.6, 5.1, 0.6, 1.0, 0.7], "DD-r²SCAN": [26.8, 25.9, 5.5, 0.6, 1.1, 0.8], "r²SCAN": [25.1, 24.2, 4.9, 0.6, 1.1, 0.7]}, "relaxation_volume_Å3": {"HSE06": 13.3, "DD-r²SCAN": 13.4, "r²SCAN": 13.2}, "relaxation_volume_with_the_Fermi_level_at_the_conduction_band_Å3": {"HSE06": 6.3, "DD-r²SCAN": 6.4, "r²SCAN": 6.4}, "slopes_of_the_formation_energy": {"meV_per_%_of_biaxial_strain": {"(0 0 1)": {"HSE06": -471, "DD-r²SCAN": -495, "r²SCAN": -466}}, "meV_per_%_of_strain_under_uniaxial_stress": {"[1 0 0], [1 1 0]": {"HSE06": -173, "DD-r²SCAN": -182, "r²SCAN": -172}, "[0 1 0]": {"HSE06": -156, "DD-r²SCAN": -165, "r²SCAN": -156}}}}], "levels": [{"transition": "(+1/0)", "above_the_valence_band_eV": {"HSE06": 0.41, "DD-r²SCAN": 0.89, "r²SCAN": 0.08}, "growth_of_its_distance_from_the_valence_band_meV_per_GPa": {"HSE06": -2, "DD-r²SCAN": -3, "r²SCAN": 0}, "growth_of_its_distance_from_the_conduction_band_meV_per_GPa": {"HSE06": 46, "DD-r²SCAN": 47, "r²SCAN": 42}}, {"transition": "(0/-1)", "notes": ["These charges' lowest forms are different centres, on unlike sites, along unlike axes or with their parts exchanged. So this level and its shifts hold only if the defect can move from one to the other."], "above_the_valence_band_eV": {"HSE06": 5.03, "DD-r²SCAN": 5.56, "r²SCAN": 4.5}, "growth_of_its_distance_from_the_valence_band_meV_per_GPa": {"HSE06": 8, "DD-r²SCAN": 9, "r²SCAN": 8}, "growth_of_its_distance_from_the_conduction_band_meV_per_GPa": {"HSE06": 35, "DD-r²SCAN": 35, "r²SCAN": 34}}], "agreement_of_the_methods": "Each of the defect's volumes and slopes has 3 methods. Of the 17 that aren't close to zero, they agree on every sign, and their range is a median 6% of the largest size. They agree on the order of the charges' volumes.", "series_in_HSE06": {"hydrostatic_pressure": {"volume_change_%": [-1.5, 0.0, 1.5], "pressure_GPa": [3.27, 0.0, -3.08], "band_gap_eV": [5.761, 5.623, 5.485], "charge_+1": {"change_in_formation_energy_meV": [246, 0, -241], "the_same_at_the_conduction_band_meV": [384, 0, -378], "mean_distance_from_Zr_to_its_4_nearest_N_Å": [2.029, 2.036, 2.042], "mean_distance_from_Zn_to_its_4_nearest_N_Å": [2.008, 2.023, 2.039]}, "charge_0": {"change_in_formation_energy_meV": [240, 0, -234], "mean_distance_from_Zr_to_its_4_nearest_N_Å": [2.027, 2.034, 2.041], "mean_distance_from_Zn_to_its_4_nearest_N_Å": [2.009, 2.02, 2.033]}, "charge_-1": {"change_in_formation_energy_meV": [265, 0, -260], "mean_distance_from_Zr_to_its_3_nearest_N_Å": [2.073, 2.081, 2.089], "mean_distance_from_Zn_to_its_4_nearest_N_Å": [2.009, 2.02, 2.031]}, "(+1/0)_above_the_valence_band_eV": [0.4, 0.406, 0.413], "(0/-1)_between_different_centres_above_the_valence_band_eV": [5.052, 5.027, 5.001]}, "biaxial_strain_on_(0 0 1)": {"strain_%": [-2.0, -1.0, 0.0, 1.0, 2.0], "stress_GPa": [-10.51, -5.05, 0.0, 4.65, 8.92], "volume_change_per_unit_strain": 1.42, "band_gap_eV": [6.014, 5.84, 5.623, 5.405, 5.189], "rise_of_the_valence_top_beyond_its_mean_slope_meV": [28, -2, 0, -4, -15], "charge_+1": {"change_in_formation_energy_meV": [514, 244, 0, -253, -512], "the_same_at_the_conduction_band_meV": [905, 461, 0, -471, -946], "mean_distance_from_Zr_to_its_4_nearest_N_Å": [2.021, 2.028, 2.036, 2.044, 2.053], "mean_distance_from_Zn_to_its_4_nearest_N_Å": [1.996, 2.01, 2.023, 2.036, 2.05]}, "charge_0": {"change_in_formation_energy_meV": [573, 290, 0, -294, -589], "mean_distance_from_Zr_to_its_4_nearest_N_Å": [2.018, 2.026, 2.034, 2.043, 2.051], "mean_distance_from_Zn_to_its_4_nearest_N_Å": [1.994, 2.007, 2.02, 2.034, 2.048]}, "charge_-1": {"change_in_formation_energy_meV": [916, 474, 0, -465, -916], "mean_distance_from_Zr_to_its_3_nearest_N_Å": [2.056, 2.069, 2.081, 2.094, 2.107], "mean_distance_from_Zn_to_its_4_nearest_N_Å": [1.992, 2.006, 2.02, 2.035, 2.05]}, "(+1/0)_above_the_valence_band_eV": [0.465, 0.452, 0.406, 0.365, 0.329], "(0/-1)_between_different_centres_above_the_valence_band_eV": [5.37, 5.212, 5.027, 4.856, 4.7]}, "uniaxial_stress_along_[1 0 0]_unless_another_is_named": {"strain_%": [-1.0, 0.0, 1.0], "stress_GPa": [-3.53, 0.0, 3.35], "volume_change_per_unit_strain": 0.51, "band_gap_eV": [5.698, 5.623, 5.544], "charge_+1": {"direction": ["[1 0 0]", null, "[0 1 0]"], "change_in_formation_energy_meV": [84, 0, -92], "the_same_at_the_conduction_band_meV": [160, 0, -171], "mean_distance_from_Zr_to_its_4_nearest_N_Å": [2.033, 2.036, 2.039], "mean_distance_from_Zn_to_its_4_nearest_N_Å": [2.019, 2.023, 2.028]}, "charge_0": {"direction": ["[0 1 0]", null, "[1 0 0]"], "change_in_formation_energy_meV": [98, 0, -108], "mean_distance_from_Zr_to_its_4_nearest_N_Å": [2.031, 2.034, 2.037], "mean_distance_from_Zn_to_its_4_nearest_N_Å": [2.016, 2.02, 2.025]}, "charge_-1": {"direction": ["[0 1 0]", null, "[1 0 0]"], "change_in_formation_energy_meV": [153, 0, -176], "mean_distance_from_Zr_to_its_3_nearest_N_Å": [2.077, 2.081, 2.086], "mean_distance_from_Zn_to_its_4_nearest_N_Å": [2.015, 2.02, 2.025]}, "(+1/0)_above_the_valence_band_eV": [0.419, 0.406, 0.39], "(0/-1)_between_different_centres_above_the_valence_band_eV": [5.082, 5.027, 4.959]}}, "run_times": ["HSE06 relaxation and search for lower states of the perfect supercell, in the DFT code (300 atoms): 30 s on one H100.", "HSE06 relaxation and search for lower states, in the DFT code, 3 runs (300 atoms): 34 to 46 s each on one H100.", "HSE06 relaxations and searches for lower states under strain of the perfect supercell, in the DFT code, 4 runs (300 atoms): 50 to 97 s each on one H200.", "HSE06 relaxations and searches for lower states under strain, in the DFT code, 3 runs (300 atoms): 213 to 311 s each on one H100.", "DD-r²SCAN relaxation and search for lower states of the perfect supercell, in the DFT code (300 atoms): 43 s on one H200.", "DD-r²SCAN relaxation and search for lower states, in the DFT code, 3 runs (300 atoms): 49 to 54 s each on one H100.", "r²SCAN relaxation and search for lower states of the perfect supercell, in the DFT code (300 atoms): 66 s on 16 vCPUs (AMD EPYC).", "r²SCAN relaxation and search for lower states, in the DFT code, 3 runs (300 atoms): 165 to 259 s each on 16 vCPUs (AMD EPYC 9755, Intel Xeon 6975P-C)."]}